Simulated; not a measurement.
{"formula": "Ca2ScPt7Si3", "space_group": "I-4m2", "property": "plasma frequency and Fermi velocity", "method": {"name": "r²SCAN", "program": "The DFT code and BoltzTraP2 26.3.1", "known_error": "In our tests on 28 metals, its plasma frequencies missed the measured ones by 13% in the median and were mostly too high, most of all in the magnets Fe and FeSn, at 1.7 and 2.6 times the measured."}, "notes": ["BoltzTraP2 interpolated the bands from 641 irreducible k-points. The sums over the Fermi surface are at 300 K, without spin–orbit coupling. The plasma frequency is Drude's, unscreened. All electrons are taken to have one mean free path λ, which isn't calculated. Correlations that make electrons heavier are left out."], "structure": {"cell": {"a": 4.048, "c": 27.673}, "sites": [["Ca", "4e", 0, 0, 0.1646], ["Sc", "2a", 0, 0, 0], ["Pt", "2b", 0, 0, 0.5], ["Pt", "4e", 0, 0, 0.2934], ["Pt", "4f", 0, 0.5, 0.0729], ["Pt", "4f", 0, 0.5, 0.5731], ["Si", "2c", 0, 0.5, 0.25], ["Si", "4e", 0, 0, 0.3793]], "relaxed_in": "r²SCAN", "starting_structure": "a guess, made by putting other elements into another crystal's structure, and relaxing or resizing it with learned potentials"}, "values": {"plasma_frequency_eV": 3.0, "rms_fermi_velocity_1e5_m_per_s": 5.06, "resistivity_times_mean_free_path_1e-16_ohm_m2": 28.6, "lowest_plasma_frequency_eV": 1.56, "highest_plasma_frequency_eV": 3.51, "resistivity_times_mean_free_path_along_best_axis_1e-16_ohm_m2": 20.9, "resistivity_times_mean_free_path_along_worst_axis_1e-16_ohm_m2": 112}, "ground_state": {"method": "r²SCAN", "program": "dft", "energy_above_hull_meV_per_atom": 0, "magnetic_order": "none"}, "notes_on_the_results": {"notes": ["The plasma frequency is 3.51 eV in the ab plane and 1.56 along c, with a root mean square of 3.00. On their own k-mesh, these sums have 0.24 states per eV and atom at the Fermi level.", "The resistivity times λ is 20.9 × 10⁻¹⁶ Ω m² in the ab plane and 112 along c, with a harmonic mean of 28.6."]}, "run_times": {"this_property": ["r²SCAN single point with band energies (13 atoms, 200 k-points, bands at 45 k-points): 37 s on 4 vCPUs (AMD EPYC).", "r²SCAN single point with band energies, 6 runs (13 atoms, 200 k-points): from 19 s (bands at 106 k-points) to 67 s (bands at 641 k-points) on 16 vCPUs (AMD EPYC), summing to 3.8 min.", "BoltzTraP2, band interpolation and Boltzmann transport, 4 runs (13 atoms, 10 bands): from 3 s (45 irreducible k-points) to 10 s (641 irreducible k-points) on 4 vCPUs (AMD EPYC), summing to 22 s.", "Together these used 65 vCPU-minutes."]}}